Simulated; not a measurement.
{"material": "Fm-3m CrN(100) on C2/c V₂Se₉(110)", "family": "junctions of semiconductors and insulators", "design": {"substrate": "V2Se9", "film": "CrN", "fit": 1}, "method": "Our DFT code. r²SCAN+rVV10 with PAW at 480 eV and a dipole correction, on two stoichiometric slabs that meet at one interface, in vacuum. A metal's slab is about 12 Å thick, and another's about 18 to 22 Å, or less in the densest crystals. The learned potential PET-MAD, with D3, thins the strained film, relaxes each slab's far face, and searches the placings of a few stored endings. It moves a magnetic metal, and some other magnets, only as a whole, and those thin as a usual metal does. For up to three pairs of endings, DFT then relaxes up to 6 Å on each side of the interface, with the rest of the film rigid, and the same atoms of each slab alone. The values are those of the pair with the highest work of separation less the cost of its two cuts, which is the potential's less what the bare slabs gain in DFT. Band edges are the unstrained bulk crystals' in HSE06, plus spin–orbit shifts from r²SCAN in VASP where an element is as heavy as Cu (in a magnet, only with Se, Br, Te or I). They are lined up by the atoms' potentials in each slab's middle, and followed to the interface along any field there. Where a metal's carriers enter r²SCAN's own bands, they are read just behind the relaxed atoms. The crystals were relaxed once beforehand in VASP's r²SCAN+rVV10, and PET-MAD ranked their faces.", "check_against_measurements": {"summary": "The valence offsets were compared with published measurements on 103 pairs, whatever face was measured, and the conduction offsets on 40, many of them derived from measured gaps. They were 0.91 and 0.93 eV off (root mean square). Half of the valence offsets were within 0.38 eV, but 19 missed by over 1 eV, and the worst by 3.9 eV. Sorted afterwards, those with a face that is said to be made neutral by a partly filled plane, or with a warning of a field, did no better than predicting no change, and those with a gap of over 6 eV were about 1.2 eV off. The work and the dipole are unchecked. About a fifth of the library was added after this comparison: most of its magnets, ordered alloys and semimetals, every crystal of over 24 atoms, and those with Pr, Nd or a noble gas.", "properties": {"valence offset": {"bar": "missed, with a mean error in a change of 0.92 eV, against a bar of 0.35 and 1.76 for predicting no change", "least_change_taken_as_resolved": "0.95 eV"}, "conduction offset": {"bar": "missed, with a mean error in a change of 0.70 eV, against a bar of 0.35 and 1.42 for predicting no change", "least_change_taken_as_resolved": "0.95 eV"}}}, "known_limit": "Our DFT code often warns that a k-mesh, which is shifted off Γ, lacks the crystal's symmetry. For 107 bulk crystals with that warning, the HSE06 gaps were within 0.1 eV of VASP's. Its effect on the slabs is untested.", "no_result": "In the learned potential PET-MAD the two crystals' atoms mix at once, so the search found no abrupt interface.", "run_times": ["HSE06 band edges of a bulk crystal in our DFT code (4 atoms): 26 s on 16 vCPUs (Intel Xeon).", "HSE06 band edges of a bulk crystal in our DFT code (22 atoms): 12 s on 60 vCPUs (AMD EPYC).", "r²SCAN+rVV10 potentials and edges of a bulk crystal in our DFT code, 2 runs (4 to 22 atoms): 5 to 25 s each on 16 vCPUs (AMD EPYC, Intel Xeon)."]}